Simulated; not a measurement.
{"series": "Thermal ALD on RhAl(110) with Al(C2H5)3", "what_changes": "the metal's precursor", "about": "These values are gathered from the members' own records, and the series may have further members that aren't given here. A pair of members is compared in the methods that have both. The methods disagree on it if two put it in opposite orders, each by more than any stated margin, and it's otherwise too close to tell if one is within that margin. Signs are counted likewise. A percentage is null where the mean size is within the margin. Agreement between methods doesn't show that they're right.", "quantities": [{"quantity": "the lowest temperature at which the film grows, limited or not, in K", "methods_and_checks": ["Our own mean-field simulations of thermal ALD on one face of the film, every 25 °C from 50 to 650 °C, with rate constants from plane-wave DFT: rev-vdW-DF2's structures and vibrations, and each functional's single points. Doses are 10 Pa of the precursor for 2 s and 100 Pa of each co-reactant for 10 s. optB88-vdW is close kin to rev-vdW-DF2, and RPBE has no dispersion, which can give a molecule a false barrier to landing. The model has only the film's own surface and buries free carbon only where a quantity says so, so it can miss the decomposition that ends a real window. It assumes that by-products never return, so that an uphill cycle can run, that a dose of Si or B limits itself, and that just one layer of a compound film can react in a cycle, and mixes freely. It also assumes that H and a co-reactant's own species don't crowd the precursor's, though in DFT's layers they do. Many windows rest on that, so a note gives rev-vdW-DF2's value with shared crowding where it differs. Each cycle has its own list of steps, whose choice can change a carbon-bearing precursor's growth hundreds of times, and decide whether there is any. A full layer can jam, since a step's products need their whole size in it, which can give a false lack of growth. Growth can be very sensitive to those sizes: making one residue 7% smaller cut one cycle's a hundredfold, and giving fragments that differ only in H their own sizes, in place of one, moved some onsets by over 200 K, in several functionals alike. Growth counts as the film's where it's near its composition, the precursor doesn't go on depositing with its residues, and no one foreign solid stays favoured, with over one atom a nm² of its foreign elements on the face, through all the doses (in unlimited growth, the precursor's) of the last cycle, or of most of the last ones where they swing. One usually is after some dose, so a real film may be impure. Growth doesn't count as self-limited where a longer dose of the precursor, or of a co-reactant with Al or Zn, was found to raise the deposit steeply, to several layers. All four functionals put every checked deposition from a halide, a carbonyl or RuO4 too far uphill, by about half of its enthalpy's mean size, so a lack of growth, or etching, may be false even where they agree. This model missed our pass mark against published processes (70% of each outcome right, and temperatures within 50 K, better than guessing their median and 75% in order). So did an earlier version, whose cases guided its changes. It ran at its own doses, on flat faces, and is fitted to no case, but wasn't built blind to any. Growth counted, self-limited or not, at any temperature that the paper tried, unless one foreign solid stayed favoured. The figures are rev-vdW-DF2's. Its new cases are too few for a pass. Of 6 processes that grew the metal, it grew it in 3, but all of those are just old cases with one more dose. In 6 that grew an oxide or a nitride, it grew no metal, but nothing else either. For 7 precursors, its temperatures of decomposition were a mean 219 K from the published ones (42% of the absolute temperature; +162 K with its sign), or 120 K (23%; +40 K) if their carbon can become graphite, against 85 K for guessing their median. Many of the published ones are only upper bounds, and one is disputed. On the old cases, which are no test of the changes, it grew the metal in 19 of the 24 that did (RPBE in 4, and rev-vdW-DF2 in 2 if every adsorbate crowds every other), and wrongly in 3 of the 11 that didn't. It was off by 78 K (16%; +58 K) in 18 lowest reported temperatures of growth, against 47 K for guessing, and by 267 K (50%; +255 K) in 8 of decomposition, or 126 K (24%; +37 K) with graphite, against 86 K. Temperatures outside 50 to 650 °C count as those ends, and without graphite 9 of the 15 precursors didn't decompose below 650 °C. Most of the processes that grew the metal burn the ligands of Ru, Rh or Ir, and none confirms the model's growth from a chloride, or of a silicide or an aluminide. The model also missed our pass mark on published processes for Co, Cu, Ni, Pt, W and four nitrides, with no silicide or aluminide among them. They were listed beforehand, but the model was then changed after runs on closely related cycles, and a few weren't calculated. In rev-vdW-DF2 it grew the metal in 13 of 15 that did (7 if every adsorbate crowds every other, and 4 in RPBE), though two of those were only a Cu precursor's own decomposition. The count stayed at 13 until more of nitrogen's steps were added, which made it 14, but that came after these results had been seen, so the gain is no test. It grew the metal in just 2 of 12 more that had been set aside as poorer tests. It grew a conducting nitride in 2 of 10 that did, and only from 450 °C. Of 28 that gave an oxide, another nitride or nothing, it wrongly grew the conductor in 11 (4 with that crowding), and nothing in 14. With O₂ or O₃ as the only co-reactant, all 12 processes of Co, Cu, Ni and W really gave oxides, but it gave the metal in 7. It was off by a mean 122 K (23% of the absolute temperature; +89 K with its sign) in 11 lowest reported temperatures of growth, most of all on the nitrides, against 79 K for guessing their median. In 11 temperatures of decomposition, many only bounds and none on Cu or Ni, it was off by 264 K (51%; +264 K), or 135 K (26%; +84 K) with graphite, against 66 K. Those figures count as 650 °C the 2 that didn't grow below that, and the 7 that didn't decompose (1 with graphite)."], "members": [{"member": "Rh(C2H4)2Cp", "note": "None up to 923 K in rev-vdW-DF2, r²SCAN+rVV10, optB88-vdW and RPBE. The precursor's carbon has no sink in the model's main runs, so any that stays shuts the face, and limits the growth by assumption. A lack of deposition by the precursor alone, or a window's upper end, is therefore no sign that it's stable. In the other limit, if its carbon can also become graphite with no barrier, which may be too easy, the precursor alone first goes on depositing at 425 °C in rev-vdW-DF2. Only bare C atoms and chains become graphite, so any other fragments can jam the face, and delay that by over 100 K."}, {"member": "Rh(CH2CHCH2)(CO)2", "note": "None up to 923 K in rev-vdW-DF2, r²SCAN+rVV10, optB88-vdW and RPBE. The precursor's carbon has no sink in the model's main runs, so any that stays shuts the face, and limits the growth by assumption. A lack of deposition by the precursor alone, or a window's upper end, is therefore no sign that it's stable. In the other limit, if its carbon can also become graphite with no barrier, which may be too easy, the precursor alone first goes on depositing at 375 °C in rev-vdW-DF2. Only bare C atoms and chains become graphite, so any other fragments can jam the face, and delay that by over 100 K."}, {"member": "Rh(CH2CHCH2)3", "note": "None up to 923 K in rev-vdW-DF2, r²SCAN+rVV10, optB88-vdW and RPBE. The precursor's carbon has no sink in the model's main runs, so any that stays shuts the face, and limits the growth by assumption. A lack of deposition by the precursor alone, or a window's upper end, is therefore no sign that it's stable. In the other limit, if its carbon can also become graphite with no barrier, which may be too easy, the precursor alone first goes on depositing at 325 °C in rev-vdW-DF2. Only bare C atoms and chains become graphite, so any other fragments can jam the face, and delay that by over 100 K. In rev-vdW-DF2 the equations couldn't be integrated at some temperatures up to 400 °C, which count as giving no growth."}, {"member": "Rh(Me-amd)(CO)2", "note": "None up to 923 K in rev-vdW-DF2, r²SCAN+rVV10, optB88-vdW and RPBE. The cycles already deposit from 723 K in rev-vdW-DF2 (solid C), 773 K in r²SCAN+rVV10 (solid C) and 648 K in optB88-vdW (solid C), and only the favouring of that solid keeps this from counting. How much of it would form wasn't calculated. Any metal from the precursor by itself grows at this compound face's rates, though it would soon cover the face, so such growth may be false. As the precursor lands, a ligand already lets go of much of its hold on the metal, so its binding includes that, and its first barriers aren't those of the whole molecule. Whether a search finds such a form is partly chance, and can make similar precursors' binding differ by over 2 eV. The precursor's carbon has no sink in the model's main runs, so any that stays shuts the face, and limits the growth by assumption. A lack of deposition by the precursor alone, or a window's upper end, is therefore no sign that it's stable. In the other limit, if its carbon can also become graphite with no barrier, which may be too easy, the precursor alone first goes on depositing at 100 °C in rev-vdW-DF2. Only bare C atoms and chains become graphite, so any other fragments can jam the face, and delay that by over 100 K. At 350 to 375 °C in optB88-vdW the cycles don't settle, but swing, and their mean is given. Such swings need the model's uniform layer, and may not be real."}, {"member": "Rh(acac)(CO)2", "note": "None up to 923 K in rev-vdW-DF2, r²SCAN+rVV10, optB88-vdW and RPBE. The precursor's carbon has no sink in the model's main runs, so any that stays shuts the face, and limits the growth by assumption. A lack of deposition by the precursor alone, or a window's upper end, is therefore no sign that it's stable. In the other limit, if its carbon can also become graphite with no barrier, which may be too easy, the precursor alone still stops up to 650 °C in rev-vdW-DF2. Other residues, or fragments that don't reach bare C, can still shut the face, so that is no sign of stability either. Near or below the simulated amounts of O*, DFT's layers rebuild the face or react, so their saturation is unsure, and a real face may go on reacting."}, {"member": "Rh(acac)3", "note": "None up to 923 K in rev-vdW-DF2, r²SCAN+rVV10, optB88-vdW and RPBE. The precursor's carbon has no sink in the model's main runs, so any that stays shuts the face, and limits the growth by assumption. A lack of deposition by the precursor alone, or a window's upper end, is therefore no sign that it's stable. In the other limit, if its carbon can also become graphite with no barrier, which may be too easy, the precursor alone still stops up to 650 °C in rev-vdW-DF2. Other residues, or fragments that don't reach bare C, can still shut the face, so that is no sign of stability either."}, {"member": "RhCl3", "note": "None up to 923 K in rev-vdW-DF2 and RPBE. Perhaps lower in optB88-vdW. The cycles already deposit from 398 K in rev-vdW-DF2 (solid C), and only the favouring of that solid keeps this from counting. How much of it would form wasn't calculated. Any metal from the precursor by itself grows at this compound face's rates, though it would soon cover the face, so such growth may be false. AlCl3 leaves as fast as its vapour pressure in the model allows at 50 to 75 °C in optB88-vdW. That rate is an upper bound, and the pressure can be several powers of ten off, so any etching, onset or end of growth there is unsure. In rev-vdW-DF2, if it is as volatile as RhI3, RhCl3's dose is over 10,000 times its vapour pressure at 50 to 575 °C, so it would probably just condense there. The model doesn't let it, so any growth there may be false. At 100 °C in rev-vdW-DF2, where no growth is given, Rh starts to deposit within 200 more cycles, though perhaps not as the pure film. A functional was run so long at one temperature at most, so growth may start late at others too. At 125 °C in rev-vdW-DF2; 50 and 100 °C in optB88-vdW the cycles don't settle, but swing, and their mean is given. Such swings need the model's uniform layer, and may not be real. Near or below the simulated amounts of Cl*, DFT's layers rebuild the face or react, so their saturation is unsure, and a real face may go on reacting.", "r²SCAN+rVV10": 398.0, "optB88-vdW": 323.0}, {"member": "RhCp(CO)2", "note": "None up to 923 K in rev-vdW-DF2, r²SCAN+rVV10, optB88-vdW and RPBE. The precursor's carbon has no sink in the model's main runs, so any that stays shuts the face, and limits the growth by assumption. A lack of deposition by the precursor alone, or a window's upper end, is therefore no sign that it's stable. In the other limit, if its carbon can also become graphite with no barrier, which may be too easy, the precursor alone first goes on depositing at 475 °C in rev-vdW-DF2. Only bare C atoms and chains become graphite, so any other fragments can jam the face, and delay that by over 100 K."}, {"member": "RhF6", "note": "None up to 923 K in rev-vdW-DF2, r²SCAN+rVV10, optB88-vdW and RPBE. The cycles already deposit from 673 K in rev-vdW-DF2 (solid C) and 498 K in optB88-vdW (solid C), and only the favouring of that solid keeps this from counting. How much of it would form wasn't calculated. AlF or AlF3 or RhF5 leaves as fast as its vapour pressure in the model allows at 375 to 500 °C in rev-vdW-DF2; 500 to 650 °C in r²SCAN+rVV10; 125 and 400 to 550 °C in optB88-vdW. That rate is an upper bound, and the pressure can be several powers of ten off, so any etching, onset or end of growth there is unsure. At 400 °C in rev-vdW-DF2 the cycles don't settle, but swing, and their mean is given. Such swings need the model's uniform layer, and may not be real. In rev-vdW-DF2 at 400 °C a dose converts or removes nearly all of the main solid in the one layer within reach, so with a deeper reach it might go on. Near or below the simulated amounts of F*, DFT's layers rebuild the face or react, so their saturation is unsure, and a real face may go on reacting."}, {"member": "RhH(PF3)4", "note": "None up to 923 K in rev-vdW-DF2, r²SCAN+rVV10, optB88-vdW and RPBE. Any metal from the precursor by itself grows at this compound face's rates, though it would soon cover the face, so such growth may be false. AlF3 leaves as fast as its vapour pressure in the model allows at 375 °C in rev-vdW-DF2; 425 °C in optB88-vdW. That rate is an upper bound, and the pressure can be several powers of ten off, so any etching, onset or end of growth there is unsure. Near or below the simulated amounts of AlF*, DFT's layers rebuild the face or react, so their saturation is unsure, and a real face may go on reacting."}, {"member": "[RhCl(CO)2]2", "note": "None up to 923 K in rev-vdW-DF2, r²SCAN+rVV10, optB88-vdW and RPBE. The cycles already deposit from 373 K in rev-vdW-DF2 (solid Al2O3), 373 K in r²SCAN+rVV10 (solid Al2O3) and 373 K in optB88-vdW (solid C), and only the favouring of that solid keeps this from counting. How much of it would form wasn't calculated. Any metal from the precursor by itself grows at this compound face's rates, though it would soon cover the face, so such growth may be false. The precursor's carbon has no sink in the model's main runs, so any that stays shuts the face, and limits the growth by assumption. A lack of deposition by the precursor alone, or a window's upper end, is therefore no sign that it's stable. In the other limit, if its carbon can also become graphite with no barrier, which may be too easy, the precursor alone first goes on depositing at 250 °C in rev-vdW-DF2. Only bare C atoms and chains become graphite, so any other fragments can jam the face, and delay that by over 100 K. RhCl3 (which is assumed to be as volatile as RhI3) leaves as fast as its vapour pressure in the model allows at 475 to 575 °C in rev-vdW-DF2; 550 to 650 °C in r²SCAN+rVV10; 525 to 600 °C in optB88-vdW. That rate is an upper bound, and the pressure can be several powers of ten off, so any etching, onset or end of growth there is unsure. In rev-vdW-DF2 at 350 to 375 °C a dose converts or removes nearly all of the main solid in the one layer within reach, so with a deeper reach it might go on."}, {"member": "[RhCl(PF3)2]2", "note": "None up to 923 K in rev-vdW-DF2, optB88-vdW and RPBE. The cycles already deposit from 373 K in rev-vdW-DF2 (solid C) and 398 K in optB88-vdW (solid C), and only the favouring of that solid keeps this from counting. How much of it would form wasn't calculated. Any metal from the precursor by itself grows at this compound face's rates, though it would soon cover the face, so such growth may be false. At 100 °C in r²SCAN+rVV10 the cycles don't settle, but swing, and their mean is given. Such swings need the model's uniform layer, and may not be real. In rev-vdW-DF2 at 350 to 400 °C a dose converts or removes nearly all of the main solid in the one layer within reach, so with a deeper reach it might go on.", "r²SCAN+rVV10": 398.0}]}, {"quantity": "the lowest temperature at which the precursor by itself goes on depositing its metal, or a carbide, nitride, oxide or phosphide of it, in K", "methods_and_checks": ["Our own mean-field simulations of thermal ALD on one face of the film, every 25 °C from 50 to 650 °C, with rate constants from plane-wave DFT: rev-vdW-DF2's structures and vibrations, and each functional's single points. Doses are 10 Pa of the precursor for 2 s and 100 Pa of each co-reactant for 10 s. optB88-vdW is close kin to rev-vdW-DF2, and RPBE has no dispersion, which can give a molecule a false barrier to landing. The model has only the film's own surface and buries free carbon only where a quantity says so, so it can miss the decomposition that ends a real window. It assumes that by-products never return, so that an uphill cycle can run, that a dose of Si or B limits itself, and that just one layer of a compound film can react in a cycle, and mixes freely. It also assumes that H and a co-reactant's own species don't crowd the precursor's, though in DFT's layers they do. Many windows rest on that, so a note gives rev-vdW-DF2's value with shared crowding where it differs. Each cycle has its own list of steps, whose choice can change a carbon-bearing precursor's growth hundreds of times, and decide whether there is any. A full layer can jam, since a step's products need their whole size in it, which can give a false lack of growth. Growth can be very sensitive to those sizes: making one residue 7% smaller cut one cycle's a hundredfold, and giving fragments that differ only in H their own sizes, in place of one, moved some onsets by over 200 K, in several functionals alike. Growth counts as the film's where it's near its composition, the precursor doesn't go on depositing with its residues, and no one foreign solid stays favoured, with over one atom a nm² of its foreign elements on the face, through all the doses (in unlimited growth, the precursor's) of the last cycle, or of most of the last ones where they swing. One usually is after some dose, so a real film may be impure. Growth doesn't count as self-limited where a longer dose of the precursor, or of a co-reactant with Al or Zn, was found to raise the deposit steeply, to several layers. All four functionals put every checked deposition from a halide, a carbonyl or RuO4 too far uphill, by about half of its enthalpy's mean size, so a lack of growth, or etching, may be false even where they agree. This model missed our pass mark against published processes (70% of each outcome right, and temperatures within 50 K, better than guessing their median and 75% in order). So did an earlier version, whose cases guided its changes. It ran at its own doses, on flat faces, and is fitted to no case, but wasn't built blind to any. Growth counted, self-limited or not, at any temperature that the paper tried, unless one foreign solid stayed favoured. The figures are rev-vdW-DF2's. Its new cases are too few for a pass. Of 6 processes that grew the metal, it grew it in 3, but all of those are just old cases with one more dose. In 6 that grew an oxide or a nitride, it grew no metal, but nothing else either. For 7 precursors, its temperatures of decomposition were a mean 219 K from the published ones (42% of the absolute temperature; +162 K with its sign), or 120 K (23%; +40 K) if their carbon can become graphite, against 85 K for guessing their median. Many of the published ones are only upper bounds, and one is disputed. On the old cases, which are no test of the changes, it grew the metal in 19 of the 24 that did (RPBE in 4, and rev-vdW-DF2 in 2 if every adsorbate crowds every other), and wrongly in 3 of the 11 that didn't. It was off by 78 K (16%; +58 K) in 18 lowest reported temperatures of growth, against 47 K for guessing, and by 267 K (50%; +255 K) in 8 of decomposition, or 126 K (24%; +37 K) with graphite, against 86 K. Temperatures outside 50 to 650 °C count as those ends, and without graphite 9 of the 15 precursors didn't decompose below 650 °C. Most of the processes that grew the metal burn the ligands of Ru, Rh or Ir, and none confirms the model's growth from a chloride, or of a silicide or an aluminide. The model also missed our pass mark on published processes for Co, Cu, Ni, Pt, W and four nitrides, with no silicide or aluminide among them. They were listed beforehand, but the model was then changed after runs on closely related cycles, and a few weren't calculated. In rev-vdW-DF2 it grew the metal in 13 of 15 that did (7 if every adsorbate crowds every other, and 4 in RPBE), though two of those were only a Cu precursor's own decomposition. The count stayed at 13 until more of nitrogen's steps were added, which made it 14, but that came after these results had been seen, so the gain is no test. It grew the metal in just 2 of 12 more that had been set aside as poorer tests. It grew a conducting nitride in 2 of 10 that did, and only from 450 °C. Of 28 that gave an oxide, another nitride or nothing, it wrongly grew the conductor in 11 (4 with that crowding), and nothing in 14. With O₂ or O₃ as the only co-reactant, all 12 processes of Co, Cu, Ni and W really gave oxides, but it gave the metal in 7. It was off by a mean 122 K (23% of the absolute temperature; +89 K with its sign) in 11 lowest reported temperatures of growth, most of all on the nitrides, against 79 K for guessing their median. In 11 temperatures of decomposition, many only bounds and none on Cu or Ni, it was off by 264 K (51%; +264 K), or 135 K (26%; +84 K) with graphite, against 66 K. Those figures count as 650 °C the 2 that didn't grow below that, and the 7 that didn't decompose (1 with graphite)."], "members": [{"member": "Rh(C2H4)2Cp", "note": "No temperature can be given in rev-vdW-DF2, r²SCAN+rVV10, optB88-vdW and RPBE. The precursor's carbon has no sink in the model's main runs, so any that stays shuts the face, and limits the growth by assumption. A lack of deposition by the precursor alone, or a window's upper end, is therefore no sign that it's stable. In the other limit, if its carbon can also become graphite with no barrier, which may be too easy, the precursor alone first goes on depositing at 425 °C in rev-vdW-DF2. Only bare C atoms and chains become graphite, so any other fragments can jam the face, and delay that by over 100 K."}, {"member": "Rh(CH2CHCH2)(CO)2", "note": "No temperature can be given in rev-vdW-DF2, r²SCAN+rVV10, optB88-vdW and RPBE. With shared crowding, 623 K. The precursor's carbon has no sink in the model's main runs, so any that stays shuts the face, and limits the growth by assumption. A lack of deposition by the precursor alone, or a window's upper end, is therefore no sign that it's stable. In the other limit, if its carbon can also become graphite with no barrier, which may be too easy, the precursor alone first goes on depositing at 375 °C in rev-vdW-DF2. Only bare C atoms and chains become graphite, so any other fragments can jam the face, and delay that by over 100 K."}, {"member": "Rh(CH2CHCH2)3", "note": "No temperature can be given in rev-vdW-DF2, r²SCAN+rVV10, optB88-vdW and RPBE. The precursor's carbon has no sink in the model's main runs, so any that stays shuts the face, and limits the growth by assumption. A lack of deposition by the precursor alone, or a window's upper end, is therefore no sign that it's stable. In the other limit, if its carbon can also become graphite with no barrier, which may be too easy, the precursor alone first goes on depositing at 325 °C in rev-vdW-DF2. Only bare C atoms and chains become graphite, so any other fragments can jam the face, and delay that by over 100 K. In rev-vdW-DF2 the equations couldn't be integrated at some temperatures up to 400 °C, which count as giving no growth."}, {"member": "Rh(Me-amd)(CO)2", "note": "Any metal from the precursor by itself grows at this compound face's rates, though it would soon cover the face, so such growth may be false. As the precursor lands, a ligand already lets go of much of its hold on the metal, so its binding includes that, and its first barriers aren't those of the whole molecule. Whether a search finds such a form is partly chance, and can make similar precursors' binding differ by over 2 eV. The precursor's carbon has no sink in the model's main runs, so any that stays shuts the face, and limits the growth by assumption. A lack of deposition by the precursor alone, or a window's upper end, is therefore no sign that it's stable. In the other limit, if its carbon can also become graphite with no barrier, which may be too easy, the precursor alone first goes on depositing at 100 °C in rev-vdW-DF2. Only bare C atoms and chains become graphite, so any other fragments can jam the face, and delay that by over 100 K.", "rev-vdW-DF2": 373.0, "r²SCAN+rVV10": 373.0, "optB88-vdW": 348.0, "RPBE": 348.0}, {"member": "Rh(acac)(CO)2", "note": "No temperature can be given in rev-vdW-DF2, r²SCAN+rVV10, optB88-vdW and RPBE. The precursor's carbon has no sink in the model's main runs, so any that stays shuts the face, and limits the growth by assumption. A lack of deposition by the precursor alone, or a window's upper end, is therefore no sign that it's stable. In the other limit, if its carbon can also become graphite with no barrier, which may be too easy, the precursor alone still stops up to 650 °C in rev-vdW-DF2. Other residues, or fragments that don't reach bare C, can still shut the face, so that is no sign of stability either. Near or below the simulated amounts of O*, DFT's layers rebuild the face or react, so their saturation is unsure, and a real face may go on reacting."}, {"member": "Rh(acac)3", "note": "No temperature can be given in rev-vdW-DF2, r²SCAN+rVV10, optB88-vdW and RPBE. The precursor's carbon has no sink in the model's main runs, so any that stays shuts the face, and limits the growth by assumption. A lack of deposition by the precursor alone, or a window's upper end, is therefore no sign that it's stable. In the other limit, if its carbon can also become graphite with no barrier, which may be too easy, the precursor alone still stops up to 650 °C in rev-vdW-DF2. Other residues, or fragments that don't reach bare C, can still shut the face, so that is no sign of stability either."}, {"member": "RhCl3", "note": "Any metal from the precursor by itself grows at this compound face's rates, though it would soon cover the face, so such growth may be false. In rev-vdW-DF2, if it is as volatile as RhI3, RhCl3's dose is over 10,000 times its vapour pressure at 50 to 575 °C, so it would probably just condense there. The model doesn't let it, so any growth there may be false. Near or below the simulated amounts of Cl*, DFT's layers rebuild the face or react, so their saturation is unsure, and a real face may go on reacting.", "rev-vdW-DF2": 448.0, "r²SCAN+rVV10": 523.0, "optB88-vdW": 473.0, "RPBE": 398.0}, {"member": "RhCp(CO)2", "note": "No temperature can be given in rev-vdW-DF2, r²SCAN+rVV10, optB88-vdW and RPBE. The precursor's carbon has no sink in the model's main runs, so any that stays shuts the face, and limits the growth by assumption. A lack of deposition by the precursor alone, or a window's upper end, is therefore no sign that it's stable. In the other limit, if its carbon can also become graphite with no barrier, which may be too easy, the precursor alone first goes on depositing at 475 °C in rev-vdW-DF2. Only bare C atoms and chains become graphite, so any other fragments can jam the face, and delay that by over 100 K."}, {"member": "RhF6", "note": "None up to 923 K in rev-vdW-DF2, r²SCAN+rVV10, optB88-vdW and RPBE. AlF3 or RhF5 leaves as fast as its vapour pressure in the model allows at 375 °C in rev-vdW-DF2; 500 to 525 °C in r²SCAN+rVV10; 125 and 425 °C in optB88-vdW. That rate is an upper bound, and the pressure can be several powers of ten off, so any etching, onset or end of growth there is unsure. Near or below the simulated amounts of F*, DFT's layers rebuild the face or react, so their saturation is unsure, and a real face may go on reacting."}, {"member": "RhH(PF3)4", "note": "None up to 923 K in rev-vdW-DF2, optB88-vdW and RPBE. Any metal from the precursor by itself grows at this compound face's rates, though it would soon cover the face, so such growth may be false. AlF3 leaves as fast as its vapour pressure in the model allows at 375 °C in rev-vdW-DF2; 425 °C in optB88-vdW. That rate is an upper bound, and the pressure can be several powers of ten off, so any etching, onset or end of growth there is unsure.", "r²SCAN+rVV10": 473.0}, {"member": "[RhCl(CO)2]2", "note": "Any metal from the precursor by itself grows at this compound face's rates, though it would soon cover the face, so such growth may be false. The precursor's carbon has no sink in the model's main runs, so any that stays shuts the face, and limits the growth by assumption. A lack of deposition by the precursor alone, or a window's upper end, is therefore no sign that it's stable. In the other limit, if its carbon can also become graphite with no barrier, which may be too easy, the precursor alone first goes on depositing at 250 °C in rev-vdW-DF2. Only bare C atoms and chains become graphite, so any other fragments can jam the face, and delay that by over 100 K. RhCl3 (which is assumed to be as volatile as RhI3) leaves as fast as its vapour pressure in the model allows at 475 to 575 °C in rev-vdW-DF2; 550 to 650 °C in r²SCAN+rVV10; 525 to 600 °C in optB88-vdW. That rate is an upper bound, and the pressure can be several powers of ten off, so any etching, onset or end of growth there is unsure.", "rev-vdW-DF2": 523.0, "r²SCAN+rVV10": 573.0, "optB88-vdW": 548.0, "RPBE": 498.0}, {"member": "[RhCl(PF3)2]2", "note": "Any metal from the precursor by itself grows at this compound face's rates, though it would soon cover the face, so such growth may be false.", "rev-vdW-DF2": 673.0, "r²SCAN+rVV10": 748.0, "optB88-vdW": 673.0, "RPBE": 673.0}], "agreement": {"all methods but RPBE": {"on_each_member's_sign": {"agree": 4, "disagree": 0}, "on_each_pair's_order": {"agree": 6, "disagree": 0}}, "all methods": {"on_each_member's_sign": {"agree": 4, "disagree": 0}, "on_each_pair's_order": {"agree": 6, "disagree": 0}}, "rev-vdW-DF2 against r²SCAN+rVV10": {"on_each_member's_sign": {"agree": 4, "disagree": 0}, "on_each_pair's_order": {"agree": 6, "disagree": 0}, "mean_absolute_difference_as_percent_of_the_mean_size": 9.0, "mean_absolute_difference_in_changes_between_members_as_percent_of_their_mean_size": 21.3}, "optB88-vdW against r²SCAN+rVV10": {"on_each_member's_sign": {"agree": 4, "disagree": 0}, "on_each_pair's_order": {"agree": 6, "disagree": 0}, "mean_difference": -43.8, "mean_absolute_difference_as_percent_of_the_mean_size": 7.9, "mean_absolute_difference_in_changes_between_members_as_percent_of_their_mean_size": 14.9}, "RPBE against r²SCAN+rVV10": {"on_each_member's_sign": {"agree": 4, "disagree": 0}, "on_each_pair's_order": {"agree": 6, "disagree": 0}, "mean_difference": -75.0, "mean_absolute_difference_as_percent_of_the_mean_size": 13.5, "mean_absolute_difference_in_changes_between_members_as_percent_of_their_mean_size": 25.5}}}, {"quantity": "the lowest temperature at which one dose of the precursor by itself leaves a C atom a nm² in broken ligands, in K", "methods_and_checks": ["Our own mean-field simulations of thermal ALD on one face of the film, every 25 °C from 50 to 650 °C, with rate constants from plane-wave DFT: rev-vdW-DF2's structures and vibrations, and each functional's single points. Doses are 10 Pa of the precursor for 2 s and 100 Pa of each co-reactant for 10 s. optB88-vdW is close kin to rev-vdW-DF2, and RPBE has no dispersion, which can give a molecule a false barrier to landing. The model has only the film's own surface and buries free carbon only where a quantity says so, so it can miss the decomposition that ends a real window. It assumes that by-products never return, so that an uphill cycle can run, that a dose of Si or B limits itself, and that just one layer of a compound film can react in a cycle, and mixes freely. It also assumes that H and a co-reactant's own species don't crowd the precursor's, though in DFT's layers they do. Many windows rest on that, so a note gives rev-vdW-DF2's value with shared crowding where it differs. Each cycle has its own list of steps, whose choice can change a carbon-bearing precursor's growth hundreds of times, and decide whether there is any. A full layer can jam, since a step's products need their whole size in it, which can give a false lack of growth. Growth can be very sensitive to those sizes: making one residue 7% smaller cut one cycle's a hundredfold, and giving fragments that differ only in H their own sizes, in place of one, moved some onsets by over 200 K, in several functionals alike. Growth counts as the film's where it's near its composition, the precursor doesn't go on depositing with its residues, and no one foreign solid stays favoured, with over one atom a nm² of its foreign elements on the face, through all the doses (in unlimited growth, the precursor's) of the last cycle, or of most of the last ones where they swing. One usually is after some dose, so a real film may be impure. Growth doesn't count as self-limited where a longer dose of the precursor, or of a co-reactant with Al or Zn, was found to raise the deposit steeply, to several layers. All four functionals put every checked deposition from a halide, a carbonyl or RuO4 too far uphill, by about half of its enthalpy's mean size, so a lack of growth, or etching, may be false even where they agree. This model missed our pass mark against published processes (70% of each outcome right, and temperatures within 50 K, better than guessing their median and 75% in order). So did an earlier version, whose cases guided its changes. It ran at its own doses, on flat faces, and is fitted to no case, but wasn't built blind to any. Growth counted, self-limited or not, at any temperature that the paper tried, unless one foreign solid stayed favoured. The figures are rev-vdW-DF2's. Its new cases are too few for a pass. Of 6 processes that grew the metal, it grew it in 3, but all of those are just old cases with one more dose. In 6 that grew an oxide or a nitride, it grew no metal, but nothing else either. For 7 precursors, its temperatures of decomposition were a mean 219 K from the published ones (42% of the absolute temperature; +162 K with its sign), or 120 K (23%; +40 K) if their carbon can become graphite, against 85 K for guessing their median. Many of the published ones are only upper bounds, and one is disputed. On the old cases, which are no test of the changes, it grew the metal in 19 of the 24 that did (RPBE in 4, and rev-vdW-DF2 in 2 if every adsorbate crowds every other), and wrongly in 3 of the 11 that didn't. It was off by 78 K (16%; +58 K) in 18 lowest reported temperatures of growth, against 47 K for guessing, and by 267 K (50%; +255 K) in 8 of decomposition, or 126 K (24%; +37 K) with graphite, against 86 K. Temperatures outside 50 to 650 °C count as those ends, and without graphite 9 of the 15 precursors didn't decompose below 650 °C. Most of the processes that grew the metal burn the ligands of Ru, Rh or Ir, and none confirms the model's growth from a chloride, or of a silicide or an aluminide. The model also missed our pass mark on published processes for Co, Cu, Ni, Pt, W and four nitrides, with no silicide or aluminide among them. They were listed beforehand, but the model was then changed after runs on closely related cycles, and a few weren't calculated. In rev-vdW-DF2 it grew the metal in 13 of 15 that did (7 if every adsorbate crowds every other, and 4 in RPBE), though two of those were only a Cu precursor's own decomposition. The count stayed at 13 until more of nitrogen's steps were added, which made it 14, but that came after these results had been seen, so the gain is no test. It grew the metal in just 2 of 12 more that had been set aside as poorer tests. It grew a conducting nitride in 2 of 10 that did, and only from 450 °C. Of 28 that gave an oxide, another nitride or nothing, it wrongly grew the conductor in 11 (4 with that crowding), and nothing in 14. With O₂ or O₃ as the only co-reactant, all 12 processes of Co, Cu, Ni and W really gave oxides, but it gave the metal in 7. It was off by a mean 122 K (23% of the absolute temperature; +89 K with its sign) in 11 lowest reported temperatures of growth, most of all on the nitrides, against 79 K for guessing their median. In 11 temperatures of decomposition, many only bounds and none on Cu or Ni, it was off by 264 K (51%; +264 K), or 135 K (26%; +84 K) with graphite, against 66 K. Those figures count as 650 °C the 2 that didn't grow below that, and the 7 that didn't decompose (1 with graphite)."], "members": [{"member": "Rh(C2H4)2Cp", "note": "None up to 923 K in RPBE. Perhaps lower in rev-vdW-DF2, r²SCAN+rVV10 and optB88-vdW. The precursor's carbon has no sink in the model's main runs, so any that stays shuts the face, and limits the growth by assumption. A lack of deposition by the precursor alone, or a window's upper end, is therefore no sign that it's stable. In the other limit, if its carbon can also become graphite with no barrier, which may be too easy, the precursor alone first goes on depositing at 425 °C in rev-vdW-DF2. Only bare C atoms and chains become graphite, so any other fragments can jam the face, and delay that by over 100 K.", "rev-vdW-DF2": 323.0, "r²SCAN+rVV10": 323.0, "optB88-vdW": 323.0}, {"member": "Rh(CH2CHCH2)(CO)2", "note": "With shared crowding, 423 K. The precursor's carbon has no sink in the model's main runs, so any that stays shuts the face, and limits the growth by assumption. A lack of deposition by the precursor alone, or a window's upper end, is therefore no sign that it's stable. In the other limit, if its carbon can also become graphite with no barrier, which may be too easy, the precursor alone first goes on depositing at 375 °C in rev-vdW-DF2. Only bare C atoms and chains become graphite, so any other fragments can jam the face, and delay that by over 100 K.", "rev-vdW-DF2": 398.0, "r²SCAN+rVV10": 348.0, "optB88-vdW": 423.0, "RPBE": 398.0}, {"member": "Rh(CH2CHCH2)3", "note": "None up to 923 K in RPBE. Perhaps lower in rev-vdW-DF2, r²SCAN+rVV10 and optB88-vdW. The precursor's carbon has no sink in the model's main runs, so any that stays shuts the face, and limits the growth by assumption. A lack of deposition by the precursor alone, or a window's upper end, is therefore no sign that it's stable. In the other limit, if its carbon can also become graphite with no barrier, which may be too easy, the precursor alone first goes on depositing at 325 °C in rev-vdW-DF2. Only bare C atoms and chains become graphite, so any other fragments can jam the face, and delay that by over 100 K. In rev-vdW-DF2 the equations couldn't be integrated at some temperatures up to 400 °C, which count as giving no growth.", "rev-vdW-DF2": 323.0, "r²SCAN+rVV10": 323.0, "optB88-vdW": 323.0}, {"member": "Rh(Me-amd)(CO)2", "note": "With shared crowding, 323 K. Any metal from the precursor by itself grows at this compound face's rates, though it would soon cover the face, so such growth may be false. As the precursor lands, a ligand already lets go of much of its hold on the metal, so its binding includes that, and its first barriers aren't those of the whole molecule. Whether a search finds such a form is partly chance, and can make similar precursors' binding differ by over 2 eV. The precursor's carbon has no sink in the model's main runs, so any that stays shuts the face, and limits the growth by assumption. A lack of deposition by the precursor alone, or a window's upper end, is therefore no sign that it's stable. In the other limit, if its carbon can also become graphite with no barrier, which may be too easy, the precursor alone first goes on depositing at 100 °C in rev-vdW-DF2. Only bare C atoms and chains become graphite, so any other fragments can jam the face, and delay that by over 100 K.", "rev-vdW-DF2": 448.0, "r²SCAN+rVV10": 548.0, "optB88-vdW": 398.0, "RPBE": 773.0}, {"member": "Rh(acac)(CO)2", "note": "Perhaps lower in rev-vdW-DF2, r²SCAN+rVV10, optB88-vdW and RPBE. The precursor's carbon has no sink in the model's main runs, so any that stays shuts the face, and limits the growth by assumption. A lack of deposition by the precursor alone, or a window's upper end, is therefore no sign that it's stable. In the other limit, if its carbon can also become graphite with no barrier, which may be too easy, the precursor alone still stops up to 650 °C in rev-vdW-DF2. Other residues, or fragments that don't reach bare C, can still shut the face, so that is no sign of stability either. Near or below the simulated amounts of O*, DFT's layers rebuild the face or react, so their saturation is unsure, and a real face may go on reacting.", "rev-vdW-DF2": 323.0, "r²SCAN+rVV10": 323.0, "optB88-vdW": 323.0, "RPBE": 323.0}, {"member": "Rh(acac)3", "note": "None up to 923 K in RPBE. Perhaps lower in optB88-vdW. The precursor's carbon has no sink in the model's main runs, so any that stays shuts the face, and limits the growth by assumption. A lack of deposition by the precursor alone, or a window's upper end, is therefore no sign that it's stable. In the other limit, if its carbon can also become graphite with no barrier, which may be too easy, the precursor alone still stops up to 650 °C in rev-vdW-DF2. Other residues, or fragments that don't reach bare C, can still shut the face, so that is no sign of stability either.", "rev-vdW-DF2": 348.0, "r²SCAN+rVV10": 373.0, "optB88-vdW": 323.0}, {"member": "RhCp(CO)2", "note": "With shared crowding, 498 K. The precursor's carbon has no sink in the model's main runs, so any that stays shuts the face, and limits the growth by assumption. A lack of deposition by the precursor alone, or a window's upper end, is therefore no sign that it's stable. In the other limit, if its carbon can also become graphite with no barrier, which may be too easy, the precursor alone first goes on depositing at 475 °C in rev-vdW-DF2. Only bare C atoms and chains become graphite, so any other fragments can jam the face, and delay that by over 100 K.", "rev-vdW-DF2": 423.0, "r²SCAN+rVV10": 398.0, "optB88-vdW": 473.0, "RPBE": 523.0}, {"member": "[RhCl(CO)2]2", "note": "None up to 923 K in rev-vdW-DF2, r²SCAN+rVV10, optB88-vdW and RPBE. Any metal from the precursor by itself grows at this compound face's rates, though it would soon cover the face, so such growth may be false. The precursor's carbon has no sink in the model's main runs, so any that stays shuts the face, and limits the growth by assumption. A lack of deposition by the precursor alone, or a window's upper end, is therefore no sign that it's stable. In the other limit, if its carbon can also become graphite with no barrier, which may be too easy, the precursor alone first goes on depositing at 250 °C in rev-vdW-DF2. Only bare C atoms and chains become graphite, so any other fragments can jam the face, and delay that by over 100 K. RhCl3 (which is assumed to be as volatile as RhI3) leaves as fast as its vapour pressure in the model allows at 475 to 575 °C in rev-vdW-DF2; 550 to 650 °C in r²SCAN+rVV10; 525 to 600 °C in optB88-vdW. That rate is an upper bound, and the pressure can be several powers of ten off, so any etching, onset or end of growth there is unsure."}], "agreement": {"all methods but RPBE": {"on_each_member's_sign": {"agree": 7, "disagree": 0}, "on_each_pair's_order": {"agree": 7, "disagree": 1, "too_close_to_tell": 13}}, "all methods": {"on_each_member's_sign": {"agree": 7, "disagree": 0}, "on_each_pair's_order": {"agree": 7, "disagree": 1, "too_close_to_tell": 13}}, "r²SCAN+rVV10 against rev-vdW-DF2": {"on_each_member's_sign": {"agree": 7, "disagree": 0}, "on_each_pair's_order": {"agree": 8, "disagree": 0, "too_close_to_tell": 13}, "mean_difference": 7.14, "mean_absolute_difference_as_percent_of_the_mean_size": 7.7, "mean_absolute_difference_in_changes_between_members_as_percent_of_their_mean_size": 84.6}, "optB88-vdW against rev-vdW-DF2": {"on_each_member's_sign": {"agree": 7, "disagree": 0}, "on_each_pair's_order": {"agree": 12, "disagree": 0, "too_close_to_tell": 9}, "mean_difference": 0.0, "mean_absolute_difference_as_percent_of_the_mean_size": 5.8, "mean_absolute_difference_in_changes_between_members_as_percent_of_their_mean_size": 61.5}, "RPBE against rev-vdW-DF2": {"on_each_member's_sign": {"agree": 4, "disagree": 0}, "on_each_pair's_order": {"agree": 4, "disagree": 0, "too_close_to_tell": 2}, "mean_difference": 106.0, "mean_absolute_difference_as_percent_of_the_mean_size": 26.7, "mean_absolute_difference_in_changes_between_members_as_percent_of_their_mean_size": 268.7}}}, {"quantity": "the lowest temperature at which the precursor by itself goes on depositing if its carbon can also become graphite with no barrier, in K", "methods_and_checks": ["Our own mean-field simulations of thermal ALD on one face of the film, every 25 °C from 50 to 650 °C, with rate constants from plane-wave DFT: rev-vdW-DF2's structures and vibrations, and each functional's single points. Doses are 10 Pa of the precursor for 2 s and 100 Pa of each co-reactant for 10 s. optB88-vdW is close kin to rev-vdW-DF2, and RPBE has no dispersion, which can give a molecule a false barrier to landing. The model has only the film's own surface and buries free carbon only where a quantity says so, so it can miss the decomposition that ends a real window. It assumes that by-products never return, so that an uphill cycle can run, that a dose of Si or B limits itself, and that just one layer of a compound film can react in a cycle, and mixes freely. It also assumes that H and a co-reactant's own species don't crowd the precursor's, though in DFT's layers they do. Many windows rest on that, so a note gives rev-vdW-DF2's value with shared crowding where it differs. Each cycle has its own list of steps, whose choice can change a carbon-bearing precursor's growth hundreds of times, and decide whether there is any. A full layer can jam, since a step's products need their whole size in it, which can give a false lack of growth. Growth can be very sensitive to those sizes: making one residue 7% smaller cut one cycle's a hundredfold, and giving fragments that differ only in H their own sizes, in place of one, moved some onsets by over 200 K, in several functionals alike. Growth counts as the film's where it's near its composition, the precursor doesn't go on depositing with its residues, and no one foreign solid stays favoured, with over one atom a nm² of its foreign elements on the face, through all the doses (in unlimited growth, the precursor's) of the last cycle, or of most of the last ones where they swing. One usually is after some dose, so a real film may be impure. Growth doesn't count as self-limited where a longer dose of the precursor, or of a co-reactant with Al or Zn, was found to raise the deposit steeply, to several layers. All four functionals put every checked deposition from a halide, a carbonyl or RuO4 too far uphill, by about half of its enthalpy's mean size, so a lack of growth, or etching, may be false even where they agree. This model missed our pass mark against published processes (70% of each outcome right, and temperatures within 50 K, better than guessing their median and 75% in order). So did an earlier version, whose cases guided its changes. It ran at its own doses, on flat faces, and is fitted to no case, but wasn't built blind to any. Growth counted, self-limited or not, at any temperature that the paper tried, unless one foreign solid stayed favoured. The figures are rev-vdW-DF2's. Its new cases are too few for a pass. Of 6 processes that grew the metal, it grew it in 3, but all of those are just old cases with one more dose. In 6 that grew an oxide or a nitride, it grew no metal, but nothing else either. For 7 precursors, its temperatures of decomposition were a mean 219 K from the published ones (42% of the absolute temperature; +162 K with its sign), or 120 K (23%; +40 K) if their carbon can become graphite, against 85 K for guessing their median. Many of the published ones are only upper bounds, and one is disputed. On the old cases, which are no test of the changes, it grew the metal in 19 of the 24 that did (RPBE in 4, and rev-vdW-DF2 in 2 if every adsorbate crowds every other), and wrongly in 3 of the 11 that didn't. It was off by 78 K (16%; +58 K) in 18 lowest reported temperatures of growth, against 47 K for guessing, and by 267 K (50%; +255 K) in 8 of decomposition, or 126 K (24%; +37 K) with graphite, against 86 K. Temperatures outside 50 to 650 °C count as those ends, and without graphite 9 of the 15 precursors didn't decompose below 650 °C. Most of the processes that grew the metal burn the ligands of Ru, Rh or Ir, and none confirms the model's growth from a chloride, or of a silicide or an aluminide. The model also missed our pass mark on published processes for Co, Cu, Ni, Pt, W and four nitrides, with no silicide or aluminide among them. They were listed beforehand, but the model was then changed after runs on closely related cycles, and a few weren't calculated. In rev-vdW-DF2 it grew the metal in 13 of 15 that did (7 if every adsorbate crowds every other, and 4 in RPBE), though two of those were only a Cu precursor's own decomposition. The count stayed at 13 until more of nitrogen's steps were added, which made it 14, but that came after these results had been seen, so the gain is no test. It grew the metal in just 2 of 12 more that had been set aside as poorer tests. It grew a conducting nitride in 2 of 10 that did, and only from 450 °C. Of 28 that gave an oxide, another nitride or nothing, it wrongly grew the conductor in 11 (4 with that crowding), and nothing in 14. With O₂ or O₃ as the only co-reactant, all 12 processes of Co, Cu, Ni and W really gave oxides, but it gave the metal in 7. It was off by a mean 122 K (23% of the absolute temperature; +89 K with its sign) in 11 lowest reported temperatures of growth, most of all on the nitrides, against 79 K for guessing their median. In 11 temperatures of decomposition, many only bounds and none on Cu or Ni, it was off by 264 K (51%; +264 K), or 135 K (26%; +84 K) with graphite, against 66 K. Those figures count as 650 °C the 2 that didn't grow below that, and the 7 that didn't decompose (1 with graphite)."], "members": [{"member": "Rh(C2H4)2Cp", "note": "No temperature can be given in RPBE. The precursor's carbon has no sink in the model's main runs, so any that stays shuts the face, and limits the growth by assumption. A lack of deposition by the precursor alone, or a window's upper end, is therefore no sign that it's stable. In the other limit, if its carbon can also become graphite with no barrier, which may be too easy, the precursor alone first goes on depositing at 425 °C in rev-vdW-DF2. Only bare C atoms and chains become graphite, so any other fragments can jam the face, and delay that by over 100 K.", "rev-vdW-DF2": 698.0, "r²SCAN+rVV10": 723.0, "optB88-vdW": 723.0}, {"member": "Rh(CH2CHCH2)(CO)2", "note": "With shared crowding, 623 K. The precursor's carbon has no sink in the model's main runs, so any that stays shuts the face, and limits the growth by assumption. A lack of deposition by the precursor alone, or a window's upper end, is therefore no sign that it's stable. In the other limit, if its carbon can also become graphite with no barrier, which may be too easy, the precursor alone first goes on depositing at 375 °C in rev-vdW-DF2. Only bare C atoms and chains become graphite, so any other fragments can jam the face, and delay that by over 100 K.", "rev-vdW-DF2": 648.0, "r²SCAN+rVV10": 723.0, "optB88-vdW": 648.0, "RPBE": 623.0}, {"member": "Rh(CH2CHCH2)3", "note": "No temperature can be given in RPBE. With shared crowding, 573 K. The precursor's carbon has no sink in the model's main runs, so any that stays shuts the face, and limits the growth by assumption. A lack of deposition by the precursor alone, or a window's upper end, is therefore no sign that it's stable. In the other limit, if its carbon can also become graphite with no barrier, which may be too easy, the precursor alone first goes on depositing at 325 °C in rev-vdW-DF2. Only bare C atoms and chains become graphite, so any other fragments can jam the face, and delay that by over 100 K. In rev-vdW-DF2 the equations couldn't be integrated at some temperatures up to 400 °C, which count as giving no growth.", "rev-vdW-DF2": 598.0, "r²SCAN+rVV10": 648.0, "optB88-vdW": 573.0}, {"member": "Rh(Me-amd)(CO)2", "note": "Any metal from the precursor by itself grows at this compound face's rates, though it would soon cover the face, so such growth may be false. As the precursor lands, a ligand already lets go of much of its hold on the metal, so its binding includes that, and its first barriers aren't those of the whole molecule. Whether a search finds such a form is partly chance, and can make similar precursors' binding differ by over 2 eV. The precursor's carbon has no sink in the model's main runs, so any that stays shuts the face, and limits the growth by assumption. A lack of deposition by the precursor alone, or a window's upper end, is therefore no sign that it's stable. In the other limit, if its carbon can also become graphite with no barrier, which may be too easy, the precursor alone first goes on depositing at 100 °C in rev-vdW-DF2. Only bare C atoms and chains become graphite, so any other fragments can jam the face, and delay that by over 100 K.", "rev-vdW-DF2": 373.0, "r²SCAN+rVV10": 373.0, "optB88-vdW": 348.0, "RPBE": 348.0}, {"member": "Rh(acac)(CO)2", "note": "No temperature can be given in rev-vdW-DF2, r²SCAN+rVV10, optB88-vdW and RPBE. The precursor's carbon has no sink in the model's main runs, so any that stays shuts the face, and limits the growth by assumption. A lack of deposition by the precursor alone, or a window's upper end, is therefore no sign that it's stable. In the other limit, if its carbon can also become graphite with no barrier, which may be too easy, the precursor alone still stops up to 650 °C in rev-vdW-DF2. Other residues, or fragments that don't reach bare C, can still shut the face, so that is no sign of stability either. Near or below the simulated amounts of O*, DFT's layers rebuild the face or react, so their saturation is unsure, and a real face may go on reacting."}, {"member": "Rh(acac)3", "note": "No temperature can be given in rev-vdW-DF2, r²SCAN+rVV10, optB88-vdW and RPBE. The precursor's carbon has no sink in the model's main runs, so any that stays shuts the face, and limits the growth by assumption. A lack of deposition by the precursor alone, or a window's upper end, is therefore no sign that it's stable. In the other limit, if its carbon can also become graphite with no barrier, which may be too easy, the precursor alone still stops up to 650 °C in rev-vdW-DF2. Other residues, or fragments that don't reach bare C, can still shut the face, so that is no sign of stability either."}, {"member": "RhCp(CO)2", "note": "With shared crowding, 773 K. The precursor's carbon has no sink in the model's main runs, so any that stays shuts the face, and limits the growth by assumption. A lack of deposition by the precursor alone, or a window's upper end, is therefore no sign that it's stable. In the other limit, if its carbon can also become graphite with no barrier, which may be too easy, the precursor alone first goes on depositing at 475 °C in rev-vdW-DF2. Only bare C atoms and chains become graphite, so any other fragments can jam the face, and delay that by over 100 K.", "rev-vdW-DF2": 748.0, "r²SCAN+rVV10": 748.0, "optB88-vdW": 773.0, "RPBE": 723.0}, {"member": "[RhCl(CO)2]2", "note": "Any metal from the precursor by itself grows at this compound face's rates, though it would soon cover the face, so such growth may be false. The precursor's carbon has no sink in the model's main runs, so any that stays shuts the face, and limits the growth by assumption. A lack of deposition by the precursor alone, or a window's upper end, is therefore no sign that it's stable. In the other limit, if its carbon can also become graphite with no barrier, which may be too easy, the precursor alone first goes on depositing at 250 °C in rev-vdW-DF2. Only bare C atoms and chains become graphite, so any other fragments can jam the face, and delay that by over 100 K. RhCl3 (which is assumed to be as volatile as RhI3) leaves as fast as its vapour pressure in the model allows at 475 to 575 °C in rev-vdW-DF2; 550 to 650 °C in r²SCAN+rVV10; 525 to 600 °C in optB88-vdW. That rate is an upper bound, and the pressure can be several powers of ten off, so any etching, onset or end of growth there is unsure.", "rev-vdW-DF2": 523.0, "r²SCAN+rVV10": 573.0, "optB88-vdW": 548.0, "RPBE": 498.0}], "agreement": {"all methods but RPBE": {"on_each_member's_sign": {"agree": 6, "disagree": 0}, "on_each_pair's_order": {"agree": 11, "disagree": 0, "too_close_to_tell": 4}}, "all methods": {"on_each_member's_sign": {"agree": 6, "disagree": 0}, "on_each_pair's_order": {"agree": 11, "disagree": 0, "too_close_to_tell": 4}}, "r²SCAN+rVV10 against rev-vdW-DF2": {"on_each_member's_sign": {"agree": 6, "disagree": 0}, "on_each_pair's_order": {"agree": 12, "disagree": 0, "too_close_to_tell": 3}, "mean_difference": 33.3, "mean_absolute_difference_as_percent_of_the_mean_size": 5.6, "mean_absolute_difference_in_changes_between_members_as_percent_of_their_mean_size": 22.4}, "optB88-vdW against rev-vdW-DF2": {"on_each_member's_sign": {"agree": 6, "disagree": 0}, "on_each_pair's_order": {"agree": 14, "disagree": 0, "too_close_to_tell": 1}, "mean_difference": 4.17, "mean_absolute_difference_as_percent_of_the_mean_size": 3.5, "mean_absolute_difference_in_changes_between_members_as_percent_of_their_mean_size": 17.3}, "RPBE against rev-vdW-DF2": {"on_each_member's_sign": {"agree": 4, "disagree": 0}, "on_each_pair's_order": {"agree": 6, "disagree": 0}, "mean_absolute_difference_as_percent_of_the_mean_size": 4.4, "mean_absolute_difference_in_changes_between_members_as_percent_of_their_mean_size": 0.0}}}, {"quantity": "the width of the film's window of self-limited growth up to 400 °C, in K (25 for each temperature in it)", "methods_and_checks": ["Our own mean-field simulations of thermal ALD on one face of the film, every 25 °C from 50 to 650 °C, with rate constants from plane-wave DFT: rev-vdW-DF2's structures and vibrations, and each functional's single points. Doses are 10 Pa of the precursor for 2 s and 100 Pa of each co-reactant for 10 s. optB88-vdW is close kin to rev-vdW-DF2, and RPBE has no dispersion, which can give a molecule a false barrier to landing. The model has only the film's own surface and buries free carbon only where a quantity says so, so it can miss the decomposition that ends a real window. It assumes that by-products never return, so that an uphill cycle can run, that a dose of Si or B limits itself, and that just one layer of a compound film can react in a cycle, and mixes freely. It also assumes that H and a co-reactant's own species don't crowd the precursor's, though in DFT's layers they do. Many windows rest on that, so a note gives rev-vdW-DF2's value with shared crowding where it differs. Each cycle has its own list of steps, whose choice can change a carbon-bearing precursor's growth hundreds of times, and decide whether there is any. A full layer can jam, since a step's products need their whole size in it, which can give a false lack of growth. Growth can be very sensitive to those sizes: making one residue 7% smaller cut one cycle's a hundredfold, and giving fragments that differ only in H their own sizes, in place of one, moved some onsets by over 200 K, in several functionals alike. Growth counts as the film's where it's near its composition, the precursor doesn't go on depositing with its residues, and no one foreign solid stays favoured, with over one atom a nm² of its foreign elements on the face, through all the doses (in unlimited growth, the precursor's) of the last cycle, or of most of the last ones where they swing. One usually is after some dose, so a real film may be impure. Growth doesn't count as self-limited where a longer dose of the precursor, or of a co-reactant with Al or Zn, was found to raise the deposit steeply, to several layers. All four functionals put every checked deposition from a halide, a carbonyl or RuO4 too far uphill, by about half of its enthalpy's mean size, so a lack of growth, or etching, may be false even where they agree. This model missed our pass mark against published processes (70% of each outcome right, and temperatures within 50 K, better than guessing their median and 75% in order). So did an earlier version, whose cases guided its changes. It ran at its own doses, on flat faces, and is fitted to no case, but wasn't built blind to any. Growth counted, self-limited or not, at any temperature that the paper tried, unless one foreign solid stayed favoured. The figures are rev-vdW-DF2's. Its new cases are too few for a pass. Of 6 processes that grew the metal, it grew it in 3, but all of those are just old cases with one more dose. In 6 that grew an oxide or a nitride, it grew no metal, but nothing else either. For 7 precursors, its temperatures of decomposition were a mean 219 K from the published ones (42% of the absolute temperature; +162 K with its sign), or 120 K (23%; +40 K) if their carbon can become graphite, against 85 K for guessing their median. Many of the published ones are only upper bounds, and one is disputed. On the old cases, which are no test of the changes, it grew the metal in 19 of the 24 that did (RPBE in 4, and rev-vdW-DF2 in 2 if every adsorbate crowds every other), and wrongly in 3 of the 11 that didn't. It was off by 78 K (16%; +58 K) in 18 lowest reported temperatures of growth, against 47 K for guessing, and by 267 K (50%; +255 K) in 8 of decomposition, or 126 K (24%; +37 K) with graphite, against 86 K. Temperatures outside 50 to 650 °C count as those ends, and without graphite 9 of the 15 precursors didn't decompose below 650 °C. Most of the processes that grew the metal burn the ligands of Ru, Rh or Ir, and none confirms the model's growth from a chloride, or of a silicide or an aluminide. The model also missed our pass mark on published processes for Co, Cu, Ni, Pt, W and four nitrides, with no silicide or aluminide among them. They were listed beforehand, but the model was then changed after runs on closely related cycles, and a few weren't calculated. In rev-vdW-DF2 it grew the metal in 13 of 15 that did (7 if every adsorbate crowds every other, and 4 in RPBE), though two of those were only a Cu precursor's own decomposition. The count stayed at 13 until more of nitrogen's steps were added, which made it 14, but that came after these results had been seen, so the gain is no test. It grew the metal in just 2 of 12 more that had been set aside as poorer tests. It grew a conducting nitride in 2 of 10 that did, and only from 450 °C. Of 28 that gave an oxide, another nitride or nothing, it wrongly grew the conductor in 11 (4 with that crowding), and nothing in 14. With O₂ or O₃ as the only co-reactant, all 12 processes of Co, Cu, Ni and W really gave oxides, but it gave the metal in 7. It was off by a mean 122 K (23% of the absolute temperature; +89 K with its sign) in 11 lowest reported temperatures of growth, most of all on the nitrides, against 79 K for guessing their median. In 11 temperatures of decomposition, many only bounds and none on Cu or Ni, it was off by 264 K (51%; +264 K), or 135 K (26%; +84 K) with graphite, against 66 K. Those figures count as 650 °C the 2 that didn't grow below that, and the 7 that didn't decompose (1 with graphite)."], "members": [{"member": "Rh(C2H4)2Cp", "note": "The precursor's carbon has no sink in the model's main runs, so any that stays shuts the face, and limits the growth by assumption. A lack of deposition by the precursor alone, or a window's upper end, is therefore no sign that it's stable. In the other limit, if its carbon can also become graphite with no barrier, which may be too easy, the precursor alone first goes on depositing at 425 °C in rev-vdW-DF2. Only bare C atoms and chains become graphite, so any other fragments can jam the face, and delay that by over 100 K.", "rev-vdW-DF2": 0.0, "r²SCAN+rVV10": 0.0, "optB88-vdW": 0.0, "RPBE": 0.0}, {"member": "Rh(CH2CHCH2)(CO)2", "note": "The precursor's carbon has no sink in the model's main runs, so any that stays shuts the face, and limits the growth by assumption. A lack of deposition by the precursor alone, or a window's upper end, is therefore no sign that it's stable. In the other limit, if its carbon can also become graphite with no barrier, which may be too easy, the precursor alone first goes on depositing at 375 °C in rev-vdW-DF2. Only bare C atoms and chains become graphite, so any other fragments can jam the face, and delay that by over 100 K.", "rev-vdW-DF2": 0.0, "r²SCAN+rVV10": 0.0, "optB88-vdW": 0.0, "RPBE": 0.0}, {"member": "Rh(CH2CHCH2)3", "note": "The precursor's carbon has no sink in the model's main runs, so any that stays shuts the face, and limits the growth by assumption. A lack of deposition by the precursor alone, or a window's upper end, is therefore no sign that it's stable. In the other limit, if its carbon can also become graphite with no barrier, which may be too easy, the precursor alone first goes on depositing at 325 °C in rev-vdW-DF2. Only bare C atoms and chains become graphite, so any other fragments can jam the face, and delay that by over 100 K. In rev-vdW-DF2 the equations couldn't be integrated at some temperatures up to 400 °C, which count as giving no growth.", "rev-vdW-DF2": 0.0, "r²SCAN+rVV10": 0.0, "optB88-vdW": 0.0, "RPBE": 0.0}, {"member": "Rh(Me-amd)(CO)2", "note": "Any metal from the precursor by itself grows at this compound face's rates, though it would soon cover the face, so such growth may be false. As the precursor lands, a ligand already lets go of much of its hold on the metal, so its binding includes that, and its first barriers aren't those of the whole molecule. Whether a search finds such a form is partly chance, and can make similar precursors' binding differ by over 2 eV. The precursor's carbon has no sink in the model's main runs, so any that stays shuts the face, and limits the growth by assumption. A lack of deposition by the precursor alone, or a window's upper end, is therefore no sign that it's stable. In the other limit, if its carbon can also become graphite with no barrier, which may be too easy, the precursor alone first goes on depositing at 100 °C in rev-vdW-DF2. Only bare C atoms and chains become graphite, so any other fragments can jam the face, and delay that by over 100 K. At 350 to 375 °C in optB88-vdW the cycles don't settle, but swing, and their mean is given. Such swings need the model's uniform layer, and may not be real.", "rev-vdW-DF2": 0.0, "r²SCAN+rVV10": 0.0, "optB88-vdW": 0.0, "RPBE": 0.0}, {"member": "Rh(acac)(CO)2", "note": "The precursor's carbon has no sink in the model's main runs, so any that stays shuts the face, and limits the growth by assumption. A lack of deposition by the precursor alone, or a window's upper end, is therefore no sign that it's stable. In the other limit, if its carbon can also become graphite with no barrier, which may be too easy, the precursor alone still stops up to 650 °C in rev-vdW-DF2. Other residues, or fragments that don't reach bare C, can still shut the face, so that is no sign of stability either. Near or below the simulated amounts of O*, DFT's layers rebuild the face or react, so their saturation is unsure, and a real face may go on reacting.", "rev-vdW-DF2": 0.0, "r²SCAN+rVV10": 0.0, "optB88-vdW": 0.0, "RPBE": 0.0}, {"member": "Rh(acac)3", "note": "The precursor's carbon has no sink in the model's main runs, so any that stays shuts the face, and limits the growth by assumption. A lack of deposition by the precursor alone, or a window's upper end, is therefore no sign that it's stable. In the other limit, if its carbon can also become graphite with no barrier, which may be too easy, the precursor alone still stops up to 650 °C in rev-vdW-DF2. Other residues, or fragments that don't reach bare C, can still shut the face, so that is no sign of stability either.", "rev-vdW-DF2": 0.0, "r²SCAN+rVV10": 0.0, "optB88-vdW": 0.0, "RPBE": 0.0}, {"member": "RhCl3", "note": "Any metal from the precursor by itself grows at this compound face's rates, though it would soon cover the face, so such growth may be false. AlCl3 leaves as fast as its vapour pressure in the model allows at 50 to 75 °C in optB88-vdW. That rate is an upper bound, and the pressure can be several powers of ten off, so any etching, onset or end of growth there is unsure. In rev-vdW-DF2, if it is as volatile as RhI3, RhCl3's dose is over 10,000 times its vapour pressure at 50 to 575 °C, so it would probably just condense there. The model doesn't let it, so any growth there may be false. At 100 °C in rev-vdW-DF2, where no growth is given, Rh starts to deposit within 200 more cycles, though perhaps not as the pure film. A functional was run so long at one temperature at most, so growth may start late at others too. At 125 °C in rev-vdW-DF2; 50 and 100 °C in optB88-vdW the cycles don't settle, but swing, and their mean is given. Such swings need the model's uniform layer, and may not be real. Near or below the simulated amounts of Cl*, DFT's layers rebuild the face or react, so their saturation is unsure, and a real face may go on reacting.", "rev-vdW-DF2": 0.0, "RPBE": 0.0}, {"member": "RhCp(CO)2", "note": "The precursor's carbon has no sink in the model's main runs, so any that stays shuts the face, and limits the growth by assumption. A lack of deposition by the precursor alone, or a window's upper end, is therefore no sign that it's stable. In the other limit, if its carbon can also become graphite with no barrier, which may be too easy, the precursor alone first goes on depositing at 475 °C in rev-vdW-DF2. Only bare C atoms and chains become graphite, so any other fragments can jam the face, and delay that by over 100 K.", "rev-vdW-DF2": 0.0, "r²SCAN+rVV10": 0.0, "optB88-vdW": 0.0, "RPBE": 0.0}, {"member": "RhF6", "note": "AlF or AlF3 or RhF5 leaves as fast as its vapour pressure in the model allows at 375 to 500 °C in rev-vdW-DF2; 500 to 650 °C in r²SCAN+rVV10; 125 and 400 to 550 °C in optB88-vdW. That rate is an upper bound, and the pressure can be several powers of ten off, so any etching, onset or end of growth there is unsure. At 400 °C in rev-vdW-DF2 the cycles don't settle, but swing, and their mean is given. Such swings need the model's uniform layer, and may not be real. In rev-vdW-DF2 at 400 °C a dose converts or removes nearly all of the main solid in the one layer within reach, so with a deeper reach it might go on. Near or below the simulated amounts of F*, DFT's layers rebuild the face or react, so their saturation is unsure, and a real face may go on reacting.", "rev-vdW-DF2": 0.0, "r²SCAN+rVV10": 0.0, "optB88-vdW": 0.0, "RPBE": 0.0}, {"member": "RhH(PF3)4", "note": "Any metal from the precursor by itself grows at this compound face's rates, though it would soon cover the face, so such growth may be false. AlF3 leaves as fast as its vapour pressure in the model allows at 375 °C in rev-vdW-DF2; 425 °C in optB88-vdW. That rate is an upper bound, and the pressure can be several powers of ten off, so any etching, onset or end of growth there is unsure. Near or below the simulated amounts of AlF*, DFT's layers rebuild the face or react, so their saturation is unsure, and a real face may go on reacting.", "rev-vdW-DF2": 0.0, "r²SCAN+rVV10": 0.0, "optB88-vdW": 0.0, "RPBE": 0.0}, {"member": "[RhCl(CO)2]2", "note": "Any metal from the precursor by itself grows at this compound face's rates, though it would soon cover the face, so such growth may be false. The precursor's carbon has no sink in the model's main runs, so any that stays shuts the face, and limits the growth by assumption. A lack of deposition by the precursor alone, or a window's upper end, is therefore no sign that it's stable. In the other limit, if its carbon can also become graphite with no barrier, which may be too easy, the precursor alone first goes on depositing at 250 °C in rev-vdW-DF2. Only bare C atoms and chains become graphite, so any other fragments can jam the face, and delay that by over 100 K. RhCl3 (which is assumed to be as volatile as RhI3) leaves as fast as its vapour pressure in the model allows at 475 to 575 °C in rev-vdW-DF2; 550 to 650 °C in r²SCAN+rVV10; 525 to 600 °C in optB88-vdW. That rate is an upper bound, and the pressure can be several powers of ten off, so any etching, onset or end of growth there is unsure. In rev-vdW-DF2 at 350 to 375 °C a dose converts or removes nearly all of the main solid in the one layer within reach, so with a deeper reach it might go on.", "rev-vdW-DF2": 0.0, "r²SCAN+rVV10": 0.0, "optB88-vdW": 0.0, "RPBE": 0.0}, {"member": "[RhCl(PF3)2]2", "note": "Any metal from the precursor by itself grows at this compound face's rates, though it would soon cover the face, so such growth may be false. At 100 °C in r²SCAN+rVV10 the cycles don't settle, but swing, and their mean is given. Such swings need the model's uniform layer, and may not be real. In rev-vdW-DF2 at 350 to 400 °C a dose converts or removes nearly all of the main solid in the one layer within reach, so with a deeper reach it might go on.", "rev-vdW-DF2": 0.0, "optB88-vdW": 0.0, "RPBE": 0.0}]}]}